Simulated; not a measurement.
{"series": "The slip by 1/6[1 1 -2] on (1 1 1), in the glide set in zinc-blende GaAs, by normal strain", "what_changes": "the normal strain", "about": "These values are gathered from the members' own records, and the series may have further members that aren't given here. A pair of members is compared in the methods that have both. The methods disagree on it if two put it in opposite orders, each by more than any stated margin, and it's otherwise too close to tell if one is within that margin. Signs are counted likewise. A percentage is null where the mean size is within the margin. Agreement between methods doesn't show that they're right.", "quantities": [{"quantity": "the highest energy on the straight path, in mJ/m²", "methods_and_checks": [{"for": ["−3% of normal strain", "+3% of normal strain"], "about": "r²SCAN relaxed a member in the DFT code, with plane waves and PAW, and any other functional is a single point on that structure, scaled to its own volume but for HSE06 and TASK. The strain lies along the normal, with the plane's lattice held. Every functional's energy is at r²SCAN's constant normal stress, and counts the work done against that, which is most of the strain's effect, so their agreement on it says little. The energy of slip hasn't been checked against measurements. The effect of strain or of carriers hasn't been checked against measurements."}, {"for": ["none"], "about": "r²SCAN relaxed a member in the DFT code, with plane waves and PAW, and any other functional is a single point on that structure, scaled to its own volume but for HSE06 and TASK. The energy of slip hasn't been checked against measurements."}], "members": [{"member": "−3% of normal strain", "r2SCAN": 1458.0, "HSE06": 1469.0, "PBEsol": 1429.0, "LDA": 1495.0}, {"member": "none", "r2SCAN": 1332.0, "HSE06": 1341.0, "PBEsol": 1292.0, "LDA": 1358.0}, {"member": "+3% of normal strain", "r2SCAN": 1227.0, "HSE06": 1242.0, "PBEsol": 1164.0, "LDA": 1228.0}], "agreement": {"margin": 5.0, "all methods": {"on_each_member's_sign": {"agree": 3, "disagree": 0}, "on_each_pair's_order": {"agree": 3, "disagree": 0}}, "HSE06 against r2SCAN": {"on_each_member's_sign": {"agree": 3, "disagree": 0}, "on_each_pair's_order": {"agree": 3, "disagree": 0}, "mean_difference": 11.7, "mean_absolute_difference_as_percent_of_the_mean_size": 0.9, "mean_absolute_difference_in_changes_between_members_as_percent_of_their_mean_size": 2.6}, "PBEsol against r2SCAN": {"on_each_member's_sign": {"agree": 3, "disagree": 0}, "on_each_pair's_order": {"agree": 3, "disagree": 0}, "mean_difference": -44.0, "mean_absolute_difference_as_percent_of_the_mean_size": 3.3, "mean_absolute_difference_in_changes_between_members_as_percent_of_their_mean_size": 14.7}, "LDA against r2SCAN": {"on_each_member's_sign": {"agree": 3, "disagree": 0}, "on_each_pair's_order": {"agree": 3, "disagree": 0}, "mean_difference": 21.3, "mean_absolute_difference_as_percent_of_the_mean_size": 1.6, "mean_absolute_difference_in_changes_between_members_as_percent_of_their_mean_size": 15.6}}}]}